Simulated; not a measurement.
{"formula": "Ta11Nb", "space_group": "Cmmm", "property": "orbital make-up of the electronic states", "method": {"name": "r²SCAN, with Löwdin's projections of the states", "program": "our DFT code", "known_error": "In our tests on 61 crystals, our DFT code and VASP agreed within 0.05 eV on a centre and 1 point on a share nine times in ten, but another choice of orbitals often changes a share by 10 to 60% of itself, and typically moves a centre by 0.1 eV, or by 0.3 for an early metal's d and 0.7 for a metal's p."}, "notes": ["Our DFT code projects the states on free atoms' orbitals, made orthogonal by Löwdin's method, and our own script averages over energy, so counts and shares are approximate.", "A shell's centre is the mean energy of the middle 80% of its filled states, over all its element's atoms, and its marks are the means around their 10% and 90% points. Its count includes its share of the bonds, so a formally empty shell has one too.", "Energies are from the Fermi level, and states are counted down to −17 eV. A shell may have gaps between its marks, so its centre is a mean and needn't be a level. Weight in a distant band can pull a mark far out, and the centre too.", "Densities of states are of both spins, and are converged to about 5%, except beside narrow peaks and in dips. Those at the Fermi level are averaged over about 0.1 eV, so beside a steep edge they take in its tail.", "The rest of the states lies in shells that aren't named, such as most elements' outer s, or in no orbital, as between the atoms. Most metals' empty p shells aren't projected on, so their neighbours' counts and shares take in part of that weight.", "These states are calculated without spin–orbit coupling, which would split Ta 5d."], "values": {"filled_shells": {"Ta 5d": {"electrons_per_atom": 4.0, "centre_eV": -1.71, "lower_mark_eV": -3.7, "upper_mark_eV": -0.3}, "Nb 4d": {"electrons_per_atom": 4.4, "centre_eV": -1.69, "lower_mark_eV": -3.8, "upper_mark_eV": -0.3}}, "states_at_the_fermi_level_per_eV_per_atom": 1.25, "mean_states_per_eV_per_atom_in_ranges_from_the_fermi_level": {"−1.5 to 0 eV": 1.55, "−0.3 to 0 eV": 1.53, "0 to 0.3 eV": 1.09, "0 to 1.5 eV": 0.6}, "shares_at_the_fermi_level_percent": {"Ta 5d": 78, "Nb 4d": 7, "the rest": 15}, "states_at_the_fermi_level_per_eV_per_atom_of_its_element": {"Ta 5d": 1.06, "Nb 4d": 1.0}}, "structure": {"cell": {"a": 4.671, "b": 14.017, "c": 6.62}, "sites": [["Ta", "2a", 0, 0, 0], ["Ta", "4i", 0, 0.3336, 0], ["Ta", "4j", 0, 0.3312, 0.5], ["Ta", "4l", 0, 0.5, 0.2521], ["Ta", "8n", 0, 0.1659, 0.2497], ["Nb", "2d", 0, 0, 0.5]], "relaxed_in": "r²SCAN", "starting_structure": "a guess, made by putting other elements into another crystal's structure, and relaxing or resizing it with learned potentials"}, "ground_state": {"method": "r²SCAN", "program": "our DFT code", "energy_above_hull_meV_per_atom": 8, "magnetic_order": "none"}, "notes_on_the_results": {"notes": ["Within 1.5 eV of the Fermi level the density of states, per eV and atom and averaged over about 0.1 eV, is highest (2.19) at −1.45 eV. It stays above half of that from −1.68 to +0.13 eV, which reaches beyond those 1.5 eV. Within 1.5 eV of the Fermi level it is lowest (0.25) at +1.40 eV."]}, "run_times": {"this_property": ["Our DFT code, r²SCAN single point with density of states (12 atoms, 384 k-points, 2,250-point k-mesh for the density of states): 55 s on 16 vCPUs (AMD EPYC)."]}}